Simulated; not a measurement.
{"series": "Thermal ALD on W(110) with AlH3(N(CH3)3)", "what_changes": "the metal's precursor", "about": "These values are gathered from the members' own records, and the series may have further members that aren't given here. A pair of members is compared in the methods that have both. The methods disagree on it if two put it in opposite orders, each by more than any stated margin, and it's otherwise too close to tell if one is within that margin. Signs are counted likewise. A percentage is null where the mean size is within the margin. Agreement between methods doesn't show that they're right.", "quantities": [{"quantity": "the width of the film's window of self-limited growth up to 400 °C, in K (25 for each temperature in it)", "methods_and_checks": ["Our own mean-field simulations of thermal ALD on one face of the film, every 25 °C from 50 to 650 °C, with rate constants from plane-wave DFT: rev-vdW-DF2's structures and vibrations, and each functional's single points. Doses are 10 Pa of the precursor for 2 s and 100 Pa of each co-reactant for 10 s. optB88-vdW is close kin to rev-vdW-DF2, and RPBE has no dispersion, which can give a molecule a false barrier to landing. The model has only the film's own surface and buries free carbon only where a quantity says so, so it can miss the decomposition that ends a real window. It assumes that by-products never return, so that an uphill cycle can run, that a dose of Si or B limits itself, and that just one layer of a compound film can react in a cycle, and mixes freely. It also assumes that H and a co-reactant's own species don't crowd the precursor's, though in DFT's layers they do. Many windows rest on that, so a note gives rev-vdW-DF2's value with shared crowding where it differs. Each cycle has its own list of steps, whose choice can change a carbon-bearing precursor's growth hundreds of times, and decide whether there is any. A full layer can jam, since a step's products need their whole size in it, which can give a false lack of growth. Growth can be very sensitive to those sizes: making one residue 7% smaller cut one cycle's a hundredfold, and giving fragments that differ only in H their own sizes, in place of one, moved some onsets by over 200 K, in several functionals alike. Growth counts as the film's where it's near its composition, the precursor doesn't go on depositing with its residues, and no one foreign solid stays favoured, with over one atom a nm² of its foreign elements on the face, through all the doses (in unlimited growth, the precursor's) of the last cycle, or of most of the last ones where they swing. One usually is after some dose, so a real film may be impure. Growth doesn't count as self-limited where a longer dose of the precursor, or of a co-reactant with Al or Zn, was found to raise the deposit steeply, to several layers. All four functionals put every checked deposition from a halide, a carbonyl or RuO4 too far uphill, by about half of its enthalpy's mean size, so a lack of growth, or etching, may be false even where they agree. This model missed our pass mark against published processes (70% of each outcome right, and temperatures within 50 K, better than guessing their median and 75% in order). So did an earlier version, whose cases guided its changes. It ran at its own doses, on flat faces, and is fitted to no case, but wasn't built blind to any. Growth counted, self-limited or not, at any temperature that the paper tried, unless one foreign solid stayed favoured. The figures are rev-vdW-DF2's. Its new cases are too few for a pass. Of 6 processes that grew the metal, it grew it in 3, but all of those are just old cases with one more dose. In 6 that grew an oxide or a nitride, it grew no metal, but nothing else either. For 7 precursors, its temperatures of decomposition were a mean 219 K from the published ones (42% of the absolute temperature; +162 K with its sign), or 120 K (23%; +40 K) if their carbon can become graphite, against 85 K for guessing their median. Many of the published ones are only upper bounds, and one is disputed. On the old cases, which are no test of the changes, it grew the metal in 19 of the 24 that did (RPBE in 4, and rev-vdW-DF2 in 2 if every adsorbate crowds every other), and wrongly in 3 of the 11 that didn't. It was off by 78 K (16%; +58 K) in 18 lowest reported temperatures of growth, against 47 K for guessing, and by 267 K (50%; +255 K) in 8 of decomposition, or 126 K (24%; +37 K) with graphite, against 86 K. Temperatures outside 50 to 650 °C count as those ends, and without graphite 9 of the 15 precursors didn't decompose below 650 °C. Most of the processes that grew the metal burn the ligands of Ru, Rh or Ir, and none confirms the model's growth from a chloride, or of a silicide or an aluminide. The model also missed our pass mark on published processes for Co, Cu, Ni, Pt, W and four nitrides, with no silicide or aluminide among them. They were listed beforehand, but the model was then changed after runs on closely related cycles, and a few weren't calculated. In rev-vdW-DF2 it grew the metal in 13 of 15 that did (7 if every adsorbate crowds every other, and 4 in RPBE), though two of those were only a Cu precursor's own decomposition. The count stayed at 13 until more of nitrogen's steps were added, which made it 14, but that came after these results had been seen, so the gain is no test. It grew the metal in just 2 of 12 more that had been set aside as poorer tests. It grew a conducting nitride in 2 of 10 that did, and only from 450 °C. Of 28 that gave an oxide, another nitride or nothing, it wrongly grew the conductor in 11 (4 with that crowding), and nothing in 14. With O₂ or O₃ as the only co-reactant, all 12 processes of Co, Cu, Ni and W really gave oxides, but it gave the metal in 7. It was off by a mean 122 K (23% of the absolute temperature; +89 K with its sign) in 11 lowest reported temperatures of growth, most of all on the nitrides, against 79 K for guessing their median. In 11 temperatures of decomposition, many only bounds and none on Cu or Ni, it was off by 264 K (51%; +264 K), or 135 K (26%; +84 K) with graphite, against 66 K. Those figures count as 650 °C the 2 that didn't grow below that, and the 7 that didn't decompose (1 with graphite)."], "members": [{"member": "W((CH3)3CN)2(N(CH3)2)2", "note": "The precursor's carbon has no sink in the model's main runs, so any that stays shuts the face, and limits the growth by assumption. A lack of deposition by the precursor alone, or a window's upper end, is therefore no sign that it's stable. In the other limit, if its carbon can also become graphite with no barrier, which may be too easy, the precursor alone first goes on depositing at 450 °C in rev-vdW-DF2. Only bare C atoms and chains become graphite, so any other fragments can jam the face, and delay that by over 100 K.", "rev-vdW-DF2": 0.0, "r²SCAN+rVV10": 0.0, "optB88-vdW": 0.0, "RPBE": 0.0}, {"member": "WBr5", "note": "With shared crowding, 225 K. WBr4 (which is assumed to be as volatile as WCl4) leaves as fast as its vapour pressure in the model allows at 125 to 150 °C in rev-vdW-DF2; 75 to 125 °C in r²SCAN+rVV10; 150 to 200 °C in optB88-vdW. That rate is an upper bound, and the pressure can be several powers of ten off, so any etching, onset or end of growth there is unsure. At 75 °C in rev-vdW-DF2 the cycles don't settle, but swing, and their mean is given. Such swings need the model's uniform layer, and may not be real. Whether the film grows up to 400 °C in rev-vdW-DF2 is reversed if a metal atom can join or leave the film with one halogen, as at a kink.", "rev-vdW-DF2": 0.0, "r²SCAN+rVV10": 0.0, "optB88-vdW": 0.0, "RPBE": 0.0}, {"member": "WCl5", "note": "With shared crowding, 100 K. AlCl or AlCl3 or WCl4 leaves as fast as its vapour pressure in the model allows at 125 and 175 to 250 °C in rev-vdW-DF2; 75 to 100 and 275 to 400 °C in r²SCAN+rVV10; 50 to 75 and 150 to 225 °C in optB88-vdW. That rate is an upper bound, and the pressure can be several powers of ten off, so any etching, onset or end of growth there is unsure. At 175 °C in rev-vdW-DF2; 300 °C in r²SCAN+rVV10; 175 °C in optB88-vdW the cycles don't settle, but swing, and their mean is given. Such swings need the model's uniform layer, and may not be real.", "rev-vdW-DF2": 0.0, "r²SCAN+rVV10": 0.0, "optB88-vdW": 0.0, "RPBE": 0.0}, {"member": "WCl6", "note": "With shared crowding, 100 K. No calculated solid limits how fast AlHCl2 can leave, so that volatility is assumed. AlCl or AlCl3 or WCl5 leaves as fast as its vapour pressure in the model allows at 175 to 250 °C in rev-vdW-DF2; 275 to 400 °C in r²SCAN+rVV10; 50 to 75 and 150 to 225 °C in optB88-vdW. That rate is an upper bound, and the pressure can be several powers of ten off, so any etching, onset or end of growth there is unsure. At 175 °C in rev-vdW-DF2; 300 °C in r²SCAN+rVV10; 150 to 175 °C in optB88-vdW the cycles don't settle, but swing, and their mean is given. Such swings need the model's uniform layer, and may not be real.", "rev-vdW-DF2": 0.0, "r²SCAN+rVV10": 0.0, "optB88-vdW": 0.0, "RPBE": 0.0}, {"member": "WF6", "note": "No calculated solid limits how fast AlHF2 can leave, so that volatility is assumed. AlF or AlF3 leaves as fast as its vapour pressure in the model allows at 275 to 325 and 400 °C in rev-vdW-DF2; 425 to 650 °C in r²SCAN+rVV10; 250 to 375 and 425 to 525 °C in optB88-vdW; 175 to 250 °C in RPBE. That rate is an upper bound, and the pressure can be several powers of ten off, so any etching, onset or end of growth there is unsure. At 275 to 300 °C in rev-vdW-DF2; 275 to 300 °C in optB88-vdW; 175 to 200 °C in RPBE the cycles don't settle, but swing, and their mean is given. Such swings need the model's uniform layer, and may not be real.", "rev-vdW-DF2": 0.0, "r²SCAN+rVV10": 0.0, "optB88-vdW": 0.0, "RPBE": 0.0}, {"member": "WO2Cl2", "note": "WO2Cl leaves as fast as its vapour pressure in the model allows at 600 °C in r²SCAN+rVV10; 550 °C in optB88-vdW. That rate is an upper bound, and the pressure can be several powers of ten off, so any etching, onset or end of growth there is unsure. In rev-vdW-DF2 WO2Cl2's dose is over 10,000 times its vapour pressure at 50 °C, so it would probably just condense there. The model doesn't let it, so any growth there may be false. Near or below the simulated amounts of O*, DFT's layers rebuild the face or react, so their saturation is unsure, and a real face may go on reacting.", "rev-vdW-DF2": 0.0, "r²SCAN+rVV10": 0.0, "optB88-vdW": 0.0, "RPBE": 0.0}, {"member": "WOCl4", "note": "With shared crowding, 100 K. No calculated solid limits how fast AlHCl2 can leave, so that volatility is assumed. AlCl or WCl4 or WO2Cl2 or WOCl3 leaves as fast as its vapour pressure in the model allows at 50 and 175 to 250 °C in rev-vdW-DF2; 75 to 100 and 275 to 350 °C in r²SCAN+rVV10; 150 to 225 °C in optB88-vdW. That rate is an upper bound, and the pressure can be several powers of ten off, so any etching, onset or end of growth there is unsure. At 50, 150 to 175 and 275 °C in rev-vdW-DF2; 300 °C in r²SCAN+rVV10; 150 to 175 and 275 to 350 °C in optB88-vdW; 150 °C in RPBE the cycles don't settle, but swing, and their mean is given. Such swings need the model's uniform layer, and may not be real. Near or below the simulated amounts of O*, DFT's layers rebuild the face or react, so their saturation is unsure, and a real face may go on reacting.", "rev-vdW-DF2": 0.0, "r²SCAN+rVV10": 0.0, "optB88-vdW": 0.0, "RPBE": 0.0}, {"member": "WOF4", "note": "With shared crowding, 100 K. AlF or AlF3 or WO2F2 leaves as fast as its vapour pressure in the model allows at 275 to 400 °C in rev-vdW-DF2; 200 to 250, 425 to 500, 550 and 625 °C in r²SCAN+rVV10; 175 to 200, 250 to 375 and 425 to 525 °C in optB88-vdW; 175 to 250 °C in RPBE. That rate is an upper bound, and the pressure can be several powers of ten off, so any etching, onset or end of growth there is unsure. At 375 to 400 °C in rev-vdW-DF2; 375 °C in optB88-vdW the cycles don't settle, but swing, and their mean is given. Such swings need the model's uniform layer, and may not be real. Near or below the simulated amounts of O*, DFT's layers rebuild the face or react, so their saturation is unsure, and a real face may go on reacting.", "rev-vdW-DF2": 0.0, "r²SCAN+rVV10": 0.0, "optB88-vdW": 0.0, "RPBE": 0.0}], "agreement": {"margin": 25.0, "all methods but RPBE": {"on_each_member's_sign": {"agree": 0, "disagree": 0, "too_close_to_tell": 8}, "on_each_pair's_order": {"agree": 0, "disagree": 0, "too_close_to_tell": 28}}, "all methods": {"on_each_member's_sign": {"agree": 0, "disagree": 0, "too_close_to_tell": 8}, "on_each_pair's_order": {"agree": 0, "disagree": 0, "too_close_to_tell": 28}}, "r²SCAN+rVV10 against rev-vdW-DF2": {"on_each_member's_sign": {"agree": 0, "disagree": 0, "too_close_to_tell": 8}, "on_each_pair's_order": {"agree": 0, "disagree": 0, "too_close_to_tell": 28}, "mean_difference": 0.0, "mean_absolute_difference_as_percent_of_the_mean_size": null, "mean_absolute_difference_in_changes_between_members_as_percent_of_their_mean_size": null}, "optB88-vdW against rev-vdW-DF2": {"on_each_member's_sign": {"agree": 0, "disagree": 0, "too_close_to_tell": 8}, "on_each_pair's_order": {"agree": 0, "disagree": 0, "too_close_to_tell": 28}, "mean_difference": 0.0, "mean_absolute_difference_as_percent_of_the_mean_size": null, "mean_absolute_difference_in_changes_between_members_as_percent_of_their_mean_size": null}, "RPBE against rev-vdW-DF2": {"on_each_member's_sign": {"agree": 0, "disagree": 0, "too_close_to_tell": 8}, "on_each_pair's_order": {"agree": 0, "disagree": 0, "too_close_to_tell": 28}, "mean_difference": 0.0, "mean_absolute_difference_as_percent_of_the_mean_size": null, "mean_absolute_difference_in_changes_between_members_as_percent_of_their_mean_size": null}}}]}